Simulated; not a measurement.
{"property": "local vibrational modes of a defect", "host": "β-Ga₂O₃", "formula": "Ga2O3", "defect": "In on a site of Ga paired with an interstitial H", "symbol": "In_Ga–H_i", "charge": "+1", "space_group_of_the_host": "C2/m", "series": ["Local modes of an interstitial H paired with another defect, in β-Ga₂O₃", "Local modes of In_Ga–H_i in β-Ga₂O₃, by charge", "Local modes of In_Ga–H_i(+1) across hosts"], "method": "Every value is calculated by DFT, and not measured, in the plane-wave PAW program VASP 6.6.1, and is in the meta-GGA r²SCAN unless it's under another method's name. The cell has 170 sites, on the lattice of r²SCAN in our DFT code, with one mean-value k-point, a cutoff of 500 eV and the PAW files Ga_d_GW, H_GW, In_d and O_GW_new. Its charge has a uniform background, and its forces no correction for that. Each run began with a rough one in PBEsol, from neutral atoms, whose mismatch in charge can set off a BRMIX warning there. The form and spin that it starts from were the lowest at this charge in HSE06, in a search of many sites, shapes and spins in our DFT code, on an earlier build, in which this charge is stable for some Fermi levels. That leaves out states whose carrier spreads into the host's bands. Such a search misses a lower form in about 4% of cases. r²SCAN relaxed that start, and moved the light atom (H#1) by ±0.02 Å along three axes. The other force constants began as the perfect supercell's in r²SCAN, with guessed springs for new bonds. Those that a local mode needs were then calculated, by further moves along it, until at least 95% of it lay along calculated moves. That analysis is by our own code. To compare methods, r²SCAN, the screened hybrid HSE06 and the GGAs PBEsol and RPBE were each set to relax the defect in a cell of 80 sites with one k-point, and to move it there along the highest of those modes, up to three (only the highest of a degenerate set), allowing for a small change in their shape. All keep that one lattice. Each method's own would change its values. A stretch's anharmonic levels solve Schrödinger's equation on r²SCAN's curve along that mode alone. That leaves out its coupling to bends, rotation and the neighbours' own motion, which matters most for H between two atoms or in a strong hydrogen bond. There is no dispersion term, spin–orbit coupling, temperature or zero-point expansion of the lattice.", "lab_check": "For modes of H, r²SCAN passed a check against 43 measured lines, mostly stretches, in Si, Ge, III–V and II–VI compounds and oxides. Taking the anharmonic fundamental where one is given, it was 3.3% off on average and 12% at worst, and its changes between defects in one host were 15% off, with the right sign in all 61 that were over 3%. Ten of those stretches have only a harmonic value, which was 5% too high on average. With the same anharmonic shifts, HSE06 was about 4% off (mostly too high), PBEsol 6% (mostly too low) and RPBE 3%. Over both H and heavier atoms, 45 isotope shifts were 4.6% off. Most of the measured lines were read in abstracts, reviews and tables, and no mode in a gap of the host's bands was among them.", "known_error": "Most defects' modes in such crystals differ by under 3% between this cell and a smaller one. But among those for which the smaller was given up, as here, they differed by up to 15%, and no cell larger than this one was tried. Harder PAW files at 950 eV changed 115 defects' modes by 0.5% on average and 7% at most. Moving every atom changed three defects' by at most 0.2%. A mode near a band's edge can count as local in one cell and not in another, and one can be missed if it's weakly localised, above all in a gap, or if it lies mostly on a displaced neighbour. Under 1,000 cm⁻¹ HSE06's values, which come from its forces, are now and then rough. ", "definitions": "A local mode here lies outside the perfect crystal's phonon bands (over 1% above their top, or in a gap and 2.5% clear of them), and has at least 30% of its kinetic energy on the light atoms and their neighbours. The defect's other atoms may have modes of their own, which are given apart, and only where they were calculated and lie over 2% above the bands. The point group is that of the atoms within about 3 Å of the defect, to 0.05 Å. Modes that it makes degenerate are given as one, at their mean, since the cell's shape and its k-points can split them, and can lower the point group too. Wavenumbers are harmonic unless they're called anharmonic, and are for each element's commonest isotope. Whether a mode shows in infrared absorption or Raman scattering isn't calculated. A light atom's force constants and own wavenumbers are with every other atom held, along its three principal axes, and aren't lines of a spectrum. Its quartiles are those of the wavenumbers among which its kinetic energy along that axis is shared once all atoms move. Inside the host's bands these are rough, since they rest mostly on the perfect crystal's force constants, and are no sharp lines. A small v is a vacancy.", "notes": ["A smaller cell, of 80 sites, was tried first and given up. A light atom's bond came out 0.7% off the search's."], "structure_in_r²SCAN": {"shape": "One In lies on a 6-fold site of Ga, with 6 O at 2.06 to 2.26 Å. One H lies between the sites, with 1 O at 1.00 Å. Those two atoms are 2.97 Å apart.", "point_group": "C1", "atoms_Å": {"H#1": "0.000 0.000 0.000", "O#2": "-0.903 0.338 0.254", "In#3": "-1.376 2.087 1.601", "O#4": "1.317 -0.899 -0.687"}, "largest_force_left_eV/Å": 0.008}, "electrons_in_r²SCAN": {"net_spin_μB": 0, "least_gap_within_one_spin_at_the_k_point_eV": 3.58, "energies_of_other_net_spins_above_it_unrelaxed_with_80_sites_and_one_k_point_eV": {"2 μB": 3.93}}, "top_of_the_host's_phonon_bands_in_r²SCAN": "809 cm⁻¹, from the force constants of a perfect cell of 170 sites. Those lack the long-range field of the longest longitudinal optical waves, which may lie higher, or in a gap. Without that field a gap among the optical bands can also close, and a mode in it then isn't listed.", "local_modes": [{"r²SCAN_wavenumber_cm⁻¹": 3127, "degeneracy": 1, "lies": "287% above the host's phonon bands", "motion": "It mainly stretches O#2–H#1.", "shares_of_its_kinetic_energy": {"H#1": 0.94, "O#2": 0.06}, "moves_for_a_longest_of_1": {"H#1": "0.94 -0.29 -0.19", "O#2": "-0.06 0.02 0.01"}, "changes_of_bonds_with_those_moves": {"H#1–O#2": 1.06}, "isotopes_in_r²SCAN": [{"change": "D in place of H at H#1", "wavenumber_cm⁻¹": 2280, "shift_cm⁻¹": -847.4, "ratio_of_H's_to_D's": 1.372}, {"change": "¹⁸O in place of ¹⁶O at O#2", "wavenumber_cm⁻¹": 3117, "shift_cm⁻¹": -10.5}], "anharmonic_in_r²SCAN": {"fundamental_cm⁻¹": "not given, as the stretch pulls on the neighbours too hard for one coordinate to describe it, which makes its harmonic value rough too", "change_in_O#2–H#1_in_Å_and_energy_in_eV": ["-0.270 2.850", "-0.135 0.462", "0.000 0.000", "0.135 0.216", "0.270 0.598", "0.405 0.930", "0.541 1.153", "0.676 1.293"]}, "by_method_with_80_sites_and_one_k_point_cm⁻¹": {"r²SCAN": 3114, "HSE06": 3272, "PBEsol": 2676, "RPBE": 2851}, "methods'_range_as_%_of_their_mean": 20.0}, {"r²SCAN_wavenumber_cm⁻¹": 1213, "degeneracy": 1, "lies": "50% above the host's phonon bands", "motion": "H#1 moves across its bond to O#2: a bend, or wag.", "shares_of_its_kinetic_energy": {"H#1": 0.96, "O#2": 0.03}, "moves_for_a_longest_of_1": {"H#1": "-0.13 0.26 -0.96"}, "isotopes_in_r²SCAN": [{"change": "D in place of H at H#1", "wavenumber_cm⁻¹": 880, "shift_cm⁻¹": -332.6, "ratio_of_H's_to_D's": 1.378}, {"change": "¹⁸O in place of ¹⁶O at O#2", "wavenumber_cm⁻¹": 1211, "shift_cm⁻¹": -2.0}], "by_method_with_80_sites_and_one_k_point_cm⁻¹": {"r²SCAN": 1218, "HSE06": 1210, "PBEsol": 1247, "RPBE": 1240}, "methods'_range_as_%_of_their_mean": 3.0}, {"r²SCAN_wavenumber_cm⁻¹": 839, "degeneracy": 1, "lies": "4% above the host's phonon bands, but so near them that the longest longitudinal optical waves, which the cell lacks, may reach it", "motion": "H#1 moves across its bond to O#2: a bend, or wag.", "shares_of_its_kinetic_energy": {"H#1": 0.79, "O#2": 0.11}, "moves_for_a_longest_of_1": {"H#1": "-0.38 -0.91 -0.16", "O#2": "-0.02 0.08 0.04"}, "isotopes_in_r²SCAN": [{"change": "D in place of H at H#1", "no_value": "It then mixes with other modes, or no longer counts as local."}, {"change": "¹⁸O in place of ¹⁶O at O#2", "wavenumber_cm⁻¹": 834, "shift_cm⁻¹": -5.0}], "by_method_with_80_sites_and_one_k_point_cm⁻¹": {"r²SCAN": 848, "HSE06": 856, "PBEsol": 917, "RPBE": 902}, "methods'_range_as_%_of_their_mean": 7.9}], "light_atoms_in_r²SCAN": [{"atom": "H#1", "neighbours_Å": {"O#2": 0.997}, "nearest_N_O_or_F_that_it_faces": "O#4, at 1.74 Å from it and 2.71 Å from O#2, with an angle of 164° at the H", "principal_axes": [{"axis": "-0.94 0.29 0.18", "force_constant_eV/Å²": 34.1, "own_wavenumber_cm⁻¹": 3032, "quartiles_cm⁻¹": [3130, 3130, 3130]}, {"axis": "0.10 -0.26 0.96", "force_constant_eV/Å²": 5.27, "own_wavenumber_cm⁻¹": 1192, "quartiles_cm⁻¹": [1210, 1210, 1210]}, {"axis": "0.32 0.92 0.22", "force_constant_eV/Å²": 2.23, "own_wavenumber_cm⁻¹": 776, "quartiles_cm⁻¹": [840, 840, 840]}], "harmonic_zero_point_energy_saved_by_D_meV": 88}], "bonds_by_method_with_80_sites_and_one_k_point_Å": {"H#1–O#2": {"r²SCAN": 0.997, "HSE06": 0.989, "PBEsol": 1.032, "RPBE": 1.014}, "H#1···O#4": {"r²SCAN": 1.728, "HSE06": 1.764, "PBEsol": 1.617, "RPBE": 1.63}}, "host_crystal": {"primitive_cell_Å": ["0.0000 3.0398 0.0000", "-1.3888 0.0000 5.6410", "6.1283 -1.5199 0.0022"], "supercell_matrices": {"170 sites": [[-2, -2, -1], [-4, 1, 0], [1, -1, -2]], "80 sites": [[-1, 1, -1], [2, 0, -1], [-3, -1, -1]]}}, "run_times": ["r²SCAN relaxation, force constants and local modes, in VASP, in the small cell (81 atoms): 2,912 s on 16 vCPUs (Intel Xeon).", "r²SCAN relaxation, force constants and local modes, in VASP, in the main cell (171 atoms): 10,247 s on 32 vCPUs (AMD EPYC).", "r²SCAN relaxation and displacements, in VASP, in the small cell (81 atoms): 2,029 s on 16 vCPUs (AMD EPYC).", "HSE06 relaxation and displacements, in VASP, in the small cell (81 atoms): 4,306 s on 32 vCPUs (Intel Xeon).", "PBEsol relaxation and displacements, in VASP, in the small cell (81 atoms): 797 s on 16 vCPUs (AMD EPYC).", "RPBE relaxation and displacements, in VASP, in the small cell (81 atoms): 756 s on 16 vCPUs (AMD EPYC).", "r²SCAN single point at another spin, in VASP, in the small cell (81 atoms): 262 s on 16 vCPUs (AMD EPYC)."]}